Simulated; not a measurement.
{"formula": "Pt2Cm2O7", "space_group": "Fd-3m", "property": "magnetic ordering temperature, exchange couplings and magnons", "method": {"name": "r²SCAN fit to collinear orders' energies, with a classical Monte Carlo", "program": "The DFT code and UppASD 6.0.2", "known_error": "Our tests had too few crystals with such spins to give its error."}, "notes": ["These values belong to the calculated collinear order, which may well not be the real one, and another order would have others.", "The couplings are from the energies of collinear orders, with the relaxed crystal held. 10 runs were made, in cells of up to 44 atoms. The k-meshes have 25 to 27 points.", "The Curie–Weiss temperature is much rougher than an ordering temperature, and can have the wrong sign where couplings compete.", "With the same couplings, quantum spins S would have mean-field and Curie–Weiss temperatures (S + 1)/S times as large as these classical ones.", "The remaining notes are on the crystal's structure and ground state.", "Nearly all the compounds of Cm from which the hull is built are copies of like elements' compounds, so a missing competing phase is likelier than usual.", "The gap in r²SCAN is typically 20 to 30% too narrow, by our tests.", "With spin–orbit coupling a gap in r²SCAN is usually too narrow, so it needn't be nearer the real one than the gap without.", "r²SCAN can choose the wrong magnetic order, or give one to a crystal that really has none."], "caution": "Some of these results are doubtful; see the notes after them.", "values": {"neel_temperature_K": null}, "structure": {"origin_choice": 2, "cell": {"a": 10.387}, "sites": [["Pt", "16c", 0, 0, 0], ["Cm", "16d", 0.5, 0.5, 0.5], ["O", "8b", 0.375, 0.375, 0.375], ["O", "48f", 0.335, 0.125, 0.125]], "relaxed_in": "r²SCAN", "starting_structure": "a guess, made by putting other elements into another crystal's structure, with its cell estimated from like compounds, by learned potentials and a fit to DFT's volumes"}, "ground_state": {"method": "r²SCAN", "program": "dft", "energy_above_hull_meV_per_atom": 0, "magnetic_order": "antiferromagnetic"}, "notes_on_the_results": {"notes": ["Because of the f moments of Cm, none of the figures below is given as a value.", "They are fitted to E = −Σ J e·e over pairs of unit vectors, so a positive J favours parallel spins. There are 4 couplings, out to 7.3 Å, which take in those of longer bonds. Of the couplings, 2 are too small to tell from none, and taken as none. The fit misses the energies by 0.08 meV per spin, where those energies span 21 meV per spin. The spins are Cm 7.0 μB, by the orders' net moments. Spin–orbit coupling is left out, and the functional describes the f moments of Cm badly, so what follows may be far from the truth.", "The chief couplings in meV, each with the first atom's number of such neighbours and how their spins lie: Cm–Cm −5.21 (6 at 3.67 Å, 67% opposed), −0.06 (12 at 6.36 Å, 67% opposed).", "All of one atom's couplings add up to: Cm +10.7 meV. In such a sum each counts as positive where it favours this order. In the model, parallel spins lie 21 meV per spin above this order, with the structure held.", "In the model this order is stable against every small turn, so no spiral, canting or other order lies lower.", "In a classical Monte Carlo (UppASD) it orders at 2.9 K, against 41 K in mean field. Couplings that oppose this order cancel 50% of those that favour it. The Monte Carlo's figure is sensitive to errors in that share. The Curie–Weiss temperature is −124 K for these classical spins.", "Magnons, by UppASD's linear spin-wave theory without anisotropy: their band is 6.0 meV wide, and a softer mode lies below the long waves, so no speed is given for them."]}, "run_times": {"this_property": ["r²SCAN single point, 3 runs (22 atoms, 3×3×3 k-mesh, spin-polarised): 30 to 44 s each on 4 vCPUs (Intel Xeon), summing to 1.9 min.", "r²SCAN single point, 7 runs (44 atoms, spin-polarised): from 47 s (3×3×3 k-mesh) to 81 s (25 k-points) on 16 vCPUs (Intel Xeon), summing to 7.7 min.", "UppASD, classical Heisenberg Monte Carlo temperature scan with the model's ground state and spin waves (4 spins and 36 couplings per cell, supercells of some thousands of spins): 25 s on 16 vCPUs (AMD EPYC).", "Together these used 2.3 vCPU-hours."]}}